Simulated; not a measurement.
{"formula": "La3AuSiS7", "space_group": "P6_3", "property": "surface energy and band edges", "of": {"face": "(1 1 -2 1)", "terminations": ["S, with S at 0.36 Å and S at 0.93 Å beneath it as cut", "S, with S at 0.68 Å and SiS at 1.01 Å beneath it as cut"]}, "method": {"name": "r²SCAN on a slab", "program": "dft"}, "notes": ["The cut isn't flat, but goes round some atoms.", "The cut breaks 12.7 La–S (2.92 to 3.15 Å) and 0.7 Si–S (2.14 Å) bonds per nm², besides 1.4 La–Au (3.30 Å) and 0.7 Au–Au (2.94 Å) contacts, for the two new faces together.", "The slab's two sides differ, so its energy and stress are their means, and any pair of numbers is in the order of the terminations.", "The slab is bare and stoichiometric. A learned potential (PET-OMat) chose its cut.", "The values leave out spin–orbit coupling.", "The remaining notes are on the crystal's structure and ground state.", "The gap in r²SCAN is typically 20 to 30% too narrow, by our tests.", "With spin–orbit coupling a gap in r²SCAN is usually too narrow, so it needn't be nearer the real one than the gap without."], "caution": "Some of these results are doubtful; see the notes after them.", "values": {"mean_surface_energy_J_per_m2": null, "ionisation_energy_eV": null, "electron_affinity_eV": null}, "structure": {"cell": {"a": 10.446, "c": 5.874}, "sites": [["La", "6c", 0.1219, 0.3585, 0], ["Au", "2a", 0, 0, 0.0223], ["Si", "2b", "1/3", "2/3", 0.4115], ["S", "2b", "1/3", "2/3", 0.7702], ["S", "6c", 0.0879, 0.2636, 0.512], ["S", "6c", 0.1183, 0.5915, 0.2712]], "relaxed_in": "r²SCAN", "starting_structure": "a guess, made by putting other elements into another crystal's structure, and relaxing or resizing it with learned potentials", "slab": {"atoms": 120, "thickness_A": 19.5, "surface_cell": {"a": 11.98, "b": 11.98, "gamma": 98.0}}}, "ground_state": {"method": "r²SCAN", "program": "dft", "energy_above_hull_meV_per_atom": 0, "magnetic_order": "none"}, "notes_on_the_results": {"notes": ["As cut, the slab has an electric field inside, from a polar cut or from charge that passes between its sides, and it wasn't relaxed. Another termination of this face needn't have one. Such a field tilts a slab's levels, and makes its energy depend on its thickness. So its figures are unreliable, and none is given as a value."], "on_the_method": {"known_error": "None applies, since it gives no value."}}, "run_times": {"this_property": ["The learned potential PET-OMat, first guess at the structure, which DFT may not use (24 atoms): 10 s on 4 vCPUs (AMD EPYC).", "The learned potential PET-OMat, screening and relaxations of candidate slabs, 5 runs (at most 128 atoms): from 54 s (1 face) to 5.5 min (13 faces) on 16 vCPUs, summing to 11 min.", "r²SCAN relaxation in a fixed cell, 8 runs (cell with vacuum): from 35 s (48 atoms, 6 k-points, 5 steps) to 1.8 min (72 atoms, 3 k-points, 10 steps) on 16 vCPUs (Intel Xeon), summing to 8.6 min.", "r²SCAN single point, 26 runs: from 17 s (48 atoms, 3 k-points, cell with vacuum) to 17 min (120 atoms, 25 k-points, cell with vacuum) on 16 vCPUs (Intel Xeon), summing to 76 min.", "r²SCAN single point, 5 runs (24 atoms): from 21 s (20 k-points) to 67 s (28 k-points) on 4 vCPUs (Intel Xeon), summing to 4.3 min.", "r²SCAN single point with band energies, 4 runs (72 atoms, 8 k-points, cell with vacuum): from 2.5 min to 3.3 min (both of those: bands at 18 k-points) on 16 vCPUs (Intel Xeon), summing to 11 min.", "r²SCAN single point with band energies, 2 runs (24 atoms, bands at 1 k-point): 28 s (16 k-points) and 45 s (36 k-points) on 4 vCPUs (Intel Xeon).", "HSE06 single point (24 atoms, 36 k-points): 45 s on 32 vCPUs (Intel Xeon).", "HSE06 single point, 4 runs (48 atoms, cell with vacuum): from 3.1 min (6 k-points) to 3.7 min (3 k-points) on 16 vCPUs (Intel Xeon), summing to 14 min.", "Together these used 33 vCPU-hours.", "These runs were for 10 cuts of its faces together."]}}